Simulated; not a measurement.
{"formula": "RbSb2Te4", "space_group": "P-1", "property": "Bader charges", "method": {"name": "r²SCAN+rVV10, with Bader's analysis of the density", "program": "our DFT code", "known_error": "In our tests on over 100 crystals, our DFT code's and VASP's mean charges of an element differed by 0.01 e in the median, and by about 0.3 e at most, in perchlorates, where our DFT code's match a calculation with all the electrons."}, "notes": ["Sites are numbered by element in the order of the structure's list, and are given only where an element's atoms differ by 0.05 e or more.", "A Bader charge is not an oxidation state: in a salt it's usually smaller, and in an alloy it also counts how the atoms share the space.", "Our own script averages the atoms' charges, and gives any maximum of the density on a bond between two like atoms of a non-metal or metalloid to those atoms.", "The values leave out spin–orbit coupling.", "The remaining notes are on the crystal's structure and ground state.", "Without spin–orbit coupling, a narrow gap in r²SCAN+rVV10 of a compound of Sb, Te, Hg or Tl can be too wide as well as too narrow."], "structure": {"cell": {"a": 6.89, "b": 7.511, "c": 10.242, "alpha": 80.34, "beta": 84.56, "gamma": 73.98}, "sites": [["Rb", "2i", 0.1685, 0.1902, 0.0561], ["Sb", "2i", 0.1579, 0.194, 0.5315], ["Sb", "2i", 0.4524, 0.6041, 0.6582], ["Te", "2i", 0.0882, 0.4959, 0.709], ["Te", "2i", 0.2226, 0.8597, 0.3773], ["Te", "2i", 0.3386, 0.9409, 0.7662], ["Te", "2i", 0.3871, 0.6137, 0.092]], "relaxed_in": "r²SCAN+rVV10", "starting_structure": "a guess, made by putting other elements into another crystal's structure, and relaxing or resizing it with learned potentials"}, "values": {"mean_charges_e": {"Rb": 0.8, "Sb": 0.56, "Te": -0.48}, "charges_of_unlike_sites_e": {"Te1": -0.52, "Te2": -0.47, "Te3": -0.56, "Te4": -0.38}, "mean_basin_volumes_Å3": {"Rb": 29.7, "Sb": 27.8, "Te": 41.4}}, "ground_state": {"method": "r²SCAN+rVV10", "program": "our DFT code", "energy_above_hull_meV_per_atom": 0, "magnetic_order": "none"}, "run_times": {"this_property": ["Our DFT code, r²SCAN+rVV10 single point with Bader charges (14 atoms, 90 k-points): 65 s on 16 vCPUs (Intel Xeon)."]}}